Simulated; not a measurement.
{"material": "R-3m Ba₃Nb₂O₈(01-12) on Pbam Ca₂SnO₄(010)", "family": "junctions of semiconductors and insulators", "design": {"substrate": "Ca2SnO4", "film": "Ba3Nb2O8", "fit": 1}, "method": "One abrupt interface between two stoichiometric slabs in vacuum, at 0 K, with the film strained to the substrate. Indices are on the axes of each space group's standard setting. Each crystal was relaxed beforehand in r²SCAN+rVV10 in VASP. The learned potential PET-MAD ranked its faces and endings, and with D3 chose the arrangement, and but for magnetic metals and some other magnets set the film's thinning and inner displacements and each slab's far face, which DFT holds as they are. r²SCAN+rVV10 in our DFT code (PAW, 480 eV, dipole correction) relaxed up to 6 Å on each side of the interface, and the same atoms of each slab alone, for up to three pairs of endings. The values are those of the pair with the highest work of separation less the cost of its two cuts, which is the potential's less what the bare slabs gain in DFT. Band edges are those of the unstrained bulk crystals in HSE06, plus any spin–orbit shift from r²SCAN in VASP, lined up by the atoms' potentials in each slab's middle, and followed to the interface along any field there.", "check_against_measurements": {"summary": "The valence offsets were compared with published measurements on 103 pairs, whatever face was measured, and the conduction offsets on 40, many of them derived from measured gaps. They were 0.91 and 0.93 eV off (root mean square). Half of the valence offsets were within 0.38 eV, but 19 missed by over 1 eV, and the worst by 3.9 eV. Sorted afterwards, those with a face that is said to be made neutral by a partly filled plane, or with a warning of a field, did no better than predicting no change, and those with a gap of over 6 eV were about 1.2 eV off. The work and the dipole are unchecked. About a fifth of the library was added after this comparison: most of its magnets, ordered alloys and semimetals, every crystal of over 24 atoms, and those with Pr, Nd or a noble gas.", "properties": {"valence offset": {"bar": "missed, with a mean error in a change of 0.92 eV, against a bar of 0.35 and 1.76 for predicting no change", "least_change_taken_as_resolved": "0.95 eV"}, "conduction offset": {"bar": "missed, with a mean error in a change of 0.70 eV, against a bar of 0.35 and 1.42 for predicting no change", "least_change_taken_as_resolved": "0.95 eV"}}}, "known_limit": "Our DFT code often warns that a k-mesh, which is shifted off Γ, lacks the crystal's symmetry. For 107 bulk crystals with that warning, the HSE06 gaps were within 0.1 eV of VASP's. Its effect on the slabs is untested.", "warnings": ["Nothing tests how far the two crystals would react in time, or whether this interface could be grown. Other faces, endings or oxygen contents can give very different values."], "substrate": {"formula": "Ca2SnO4", "space_group": "Pbam", "lattice_lengths_A": [5.748, 9.68, 3.268], "face": "(010)", "cells_in_the_ending": 1, "outer_planes_before_relaxing": "O, Sn at 0.5 Å, O at 1.0 Å, CaO at 2.3 Å", "on_the_relaxed_bare_face": "each element's outermost atom lies at a depth of 0.0 Å for O, 0.6 Å for Sn and 2.2 Å for Ca", "hse06_gap_eV": 4.47, "r2scan_rvv10_gap_without_spin_orbit_coupling_eV": 3.46, "spin_orbit_coupling_included": true, "bare_ionisation_energy_eV": 7.9, "bare_electron_affinity_eV": 3.43}, "film": {"formula": "Ba3Nb2O8", "space_group": "R-3m", "lattice_lengths_A": [6.006, 6.006, 21.349], "face": "(01-12)", "cells_in_the_ending": 1, "outer_planes_before_relaxing": "O, BaO at 0.4 Å, Nb at 1.3 Å, BaO₂ at 2.1 Å", "on_the_relaxed_bare_face": "each element's outermost atom lies at a depth of 0.0 Å for O, 0.5 Å for Ba and 1.3 Å for Nb", "note": "The lattice lengths are the unstrained crystal's, and the bare levels the strained film's.", "hse06_gap_eV": 6.19, "r2scan_rvv10_gap_without_spin_orbit_coupling_eV": 5.24, "spin_orbit_coupling_included": true, "bare_ionisation_energy_eV": 6.73, "bare_electron_affinity_eV": 0.54}, "fit": "2 cells of Ba₃Nb₂O₈(01-12) on 5 of Ca₂SnO₄(010), with [2-1-10] along [100], in 93.9 Å² and 244 atoms; the film is strained by +3.2% and −4.3% in the plane and −0.1% along its normal", "values": {"valence_offset_eV": -0.33, "conduction_offset_eV": 1.39, "work_of_separation_J_per_m2": 1.45, "shortest_distance_across_A": 2.05, "interface_dipole_eV": -1.5, "alignment": "straddling (type I), with the lower conduction edge in Ca₂SnO₄ and the higher valence edge in Ca₂SnO₄"}, "standard_errors": {"work_of_separation_J_per_m2": 0.05, "valence_offset_eV": 0.28, "conduction_offset_eV": 0.28, "interface_dipole_eV": 0.67, "shortest_distance_across_A": 0.1}, "definitions": {"valence_offset_eV": "The film's valence edge less the substrate's.", "conduction_offset_eV": "The film's conduction edge less the substrate's.", "work_of_separation_J_per_m2": "The energy to part the interface into two relaxed slabs, with the film still strained.", "shortest_distance_across_A": "The shortest distance between an atom of the substrate and one of the film.", "interface_dipole_eV": "How far joining raises the film's levels against the substrate's, from where a common vacuum level puts them.", "standard_errors": "Rough allowances for tied endings, a field in a slab, charge in r²SCAN's bands or a semimetal's gap on the k-mesh. They aren't statistical, and leave out the method's own error."}, "search": ["the learned potential PET-MAD, with D3's dispersion, relaxed 48 placings of 3 pairs of endings, and has a work of separation of 1.40 J/m² for this one", "Ca₂SnO₄ ends, before relaxing and in one cell of its face, in O, Sn at 0.5 Å, O at 1.0 Å, CaO at 2.3 Å", "Ba₃Nb₂O₈ ends, before relaxing and in one cell of its face, in O, BaO at 0.4 Å, Nb at 1.3 Å, BaO₂ at 2.1 Å"], "other_endings": ["in the same DFT with Ca₂SnO₄ ending in CaO, O at 1.4 Å, Sn at 1.9 Å, O at 2.3 Å, which ranks 0.09 J/m² behind: valence offset −0.88 eV, conduction offset +0.83 eV, dipole −0.16 eV and work of separation 1.36 J/m², with a bare ionisation energy of 6.00 eV for Ca₂SnO₄ and O–Ca nearest across (its joined cell's furthest atom, of O, moved 0.85 Å)", "in the same DFT with Ca₂SnO₄ ending in CaO, CaO at 1.3 Å, O at 2.6 Å, which ranks 0.23 J/m² behind: valence offset −0.75 eV, conduction offset +0.96 eV, dipole −0.07 eV and work of separation 1.23 J/m², with a bare ionisation energy of 6.04 eV for Ca₂SnO₄ and O–Ca nearest across (its joined cell's furthest atom, of O, moved 0.98 Å)", "another pair of endings ties with the first, in this ranking or in the potential's alone, so its values could have come first"], "bonding": "shortest distance across 2.05 Å (O–Sn, the film's atom first); contacts within 1.17 times their covalent radii and 0.7 Å of both atoms' shortest: O–Sn 4.3 per nm² at 2.05–2.14 Å, Nb–O 2.1 per nm² at 2.45–2.65 Å, Ba–O 5.3 per nm² at 2.49–3.09 Å", "structure": {"cell_A": [[0.0, 5.748, 0.0], [-16.34, 0.0, 0.0], [0.0, 0.0, 51.2]], "symbols": "Ca O O Ca O Sn O Ca O O Ca O Sn O Ca O O Ca O Sn O Ca O O Ca O Sn O Ca O O Ca O Sn O Ca O O Ca O Sn O Ca O O Ca O Sn O Ca O O Ca O Sn O Ca O O Ca O Sn O Ca O O Ca O Sn O Ca O O Ca O Sn O Ca O O Ca O Sn O Ca O O Ca O Sn O Ca O O Ca O Sn O Ca O O Ca O Sn O Ca O O Ca O Sn O Ca O O Ca O Sn O Ca O O Ca O Sn O Ca O O Ca O Sn O Ca O O Ca O Sn O O Ba O Nb O O Ba O O Nb O Ba O O Ba O Nb O O Ba O O Nb O Ba O O Ba O Nb O O Ba O O Nb O Ba O O Ba O Nb O O Ba O O Nb O Ba O O Ba O Nb O O Ba O O Nb O Ba O O Ba O Nb O O Ba O O Nb O Ba O O Ba O Nb O O Ba O O Nb O Ba O O Ba O Nb O O Ba O O Nb O Ba O", "substrate_atoms": 140, "positions_from_the_learned_potential_A": [[-13.07, 2.17, 6.8], [-11.44, 0.71, 6.8], [-11.44, 3.59, 7.78], [-13.07, 5.29, 7.93], [-13.07, 1.56, 9.25], [-11.44, 2.86, 9.69], [-13.07, 4.16, 10.16], [-13.07, 0.4, 11.44], [-11.44, 2.09, 11.55], [-11.44, 4.96, 12.65], [-13.07, 3.28, 12.76], [-13.07, 1.31, 14.05], [-11.44, 0.0, 14.52], [-13.07, 4.44, 15.0], [-13.07, 2.47, 16.28], [-11.44, 0.79, 16.39], [-11.44, 3.66, 17.49], [-13.07, 5.35, 17.6], [-13.07, 1.57, 18.89], [-11.44, 2.87, 19.36], [-13.07, 4.17, 19.8], [-13.05, 0.41, 21.03], [-11.44, 2.1, 21.23], [-11.45, 4.96, 22.27], [-13.08, 3.27, 22.47], [-13.11, 1.29, 23.64], [-11.5, 0.03, 24.12], [-13.17, 4.53, 24.59], [-9.8, 2.17, 6.8], [-8.17, 0.71, 6.8], [-8.17, 3.59, 7.78], [-9.8, 5.29, 7.93], [-9.8, 1.56, 9.25], [-8.17, 2.86, 9.69], [-9.8, 4.16, 10.16], [-9.8, 0.4, 11.44], [-8.17, 2.09, 11.55], [-8.17, 4.96, 12.65], [-9.8, 3.28, 12.76], [-9.8, 1.31, 14.05], [-8.17, 0.0, 14.52], [-9.8, 4.44, 15.0], [-9.8, 2.47, 16.28], [-8.17, 0.79, 16.39], [-8.17, 3.66, 17.49], [-9.8, 5.35, 17.6], [-9.8, 1.57, 18.89], [-8.17, 2.87, 19.36], [-9.8, 4.18, 19.82], [-9.8, 0.41, 21.1], [-8.15, 2.09, 21.25], [-8.16, 4.96, 22.3], [-9.83, 3.28, 22.47], [-9.82, 1.28, 23.68], [-8.2, 0.04, 24.14], [-9.87, 4.51, 24.67], [-6.54, 2.17, 6.8], [-4.9, 0.71, 6.8], [-4.9, 3.59, 7.78], [-6.54, 5.29, 7.93], [-6.54, 1.56, 9.25], [-4.9, 2.86, 9.69], [-6.54, 4.16, 10.16], [-6.54, 0.4, 11.44], [-4.9, 2.09, 11.55], [-4.9, 4.96, 12.65], [-6.54, 3.28, 12.76], [-6.54, 1.31, 14.05], [-4.9, 0.0, 14.52], [-6.54, 4.44, 15.0], [-6.54, 2.47, 16.28], [-4.9, 0.79, 16.39], [-4.9, 3.66, 17.49], [-6.54, 5.35, 17.6], [-6.54, 1.57, 18.89], [-4.9, 2.87, 19.36], [-6.53, 4.19, 19.82], [-6.52, 0.4, 21.09], [-4.91, 2.11, 21.26], [-4.89, 4.99, 22.43], [-6.51, 3.29, 22.51], [-6.58, 1.36, 23.93], [-4.9, 0.06, 24.32], [-6.56, 4.53, 24.65], [-3.27, 2.17, 6.8], [-1.63, 0.71, 6.8], [-1.63, 3.59, 7.78], [-3.27, 5.29, 7.93], [-3.27, 1.56, 9.25], [-1.63, 2.86, 9.69], [-3.27, 4.16, 10.16], [-3.27, 0.4, 11.44], [-1.63, 2.09, 11.55], [-1.63, 4.96, 12.65], [-3.27, 3.28, 12.76], [-3.27, 1.31, 14.05], [-1.63, 0.0, 14.52], [-3.27, 4.44, 15.0], [-3.27, 2.47, 16.28], [-1.63, 0.79, 16.39], [-1.63, 3.66, 17.49], [-3.27, 5.35, 17.6], [-3.27, 1.57, 18.89], [-1.63, 2.87, 19.36], [-3.27, 4.18, 19.82], [-3.3, 0.42, 21.12], [-1.64, 2.09, 21.24], [-1.64, 4.98, 22.23], [-3.28, 3.29, 22.55], [-3.26, 1.29, 23.69], [-1.6, 0.09, 24.04], [-3.13, 4.62, 24.84], [-16.34, 2.17, 6.8], [-14.71, 0.71, 6.8], [-14.71, 3.59, 7.78], [-16.34, 5.29, 7.93], [-0.0, 1.56, 9.25], [-14.71, 2.86, 9.69], [-16.34, 4.16, 10.16], [0.0, 0.4, 11.44], [-14.71, 2.09, 11.55], [-14.71, 4.96, 12.65], [0.0, 3.28, 12.76], [0.0, 1.31, 14.05], [-14.71, 0.0, 14.52], [0.0, 4.44, 15.0], [0.0, 2.47, 16.28], [-14.71, 0.79, 16.39], [-14.71, 3.66, 17.49], [0.0, 5.35, 17.6], [0.0, 1.57, 18.89], [-14.71, 2.87, 19.36], [-0.01, 4.17, 19.81], [-0.01, 0.41, 20.99], [-14.71, 2.08, 21.22], [-14.71, 4.97, 22.12], [-16.32, 3.29, 22.36], [-16.25, 1.37, 23.75], [-14.68, 0.01, 23.96], [-16.27, 4.53, 24.44], [-7.06, 2.5, 44.4], [-7.98, 0.13, 43.93], [-12.28, 2.43, 43.57], [-5.8, 2.93, 43.12], [-9.5, 4.54, 42.28], [-9.31, 1.46, 42.18], [-11.85, 0.32, 42.05], [-6.11, 1.84, 41.64], [-6.01, 4.76, 42.65], [-9.63, 3.01, 41.24], [-11.28, 2.86, 40.42], [-7.62, 0.12, 40.23], [-8.3, 3.13, 39.95], [-4.8, 0.01, 39.63], [-5.46, 2.96, 39.28], [-9.92, 0.12, 39.04], [-11.62, 0.08, 38.34], [-7.04, 1.58, 37.61], [-7.05, 4.39, 37.62], [-9.43, 2.96, 37.43], [-11.81, 4.36, 37.25], [-11.83, 1.55, 37.25], [-7.24, 0.11, 36.52], [-8.93, 0.13, 35.77], [-5.23, 2.97, 35.54], [-5.88, 0.09, 35.26], [-10.63, 2.95, 34.92], [-11.29, 0.09, 34.65], [-7.58, 2.96, 34.43], [-9.27, 2.96, 33.66], [-12.86, 4.45, 32.93], [-12.87, 1.52, 32.95], [-7.08, 0.09, 32.75], [-9.46, 1.49, 32.58], [-9.48, 4.42, 32.57], [-4.89, 2.98, 31.85], [-6.58, 2.98, 31.12], [-11.04, 0.09, 30.9], [-11.78, 3.03, 30.48], [-8.24, 5.71, 30.33], [-8.88, 2.95, 29.92], [-5.2, 0.14, 29.89], [-6.87, 0.08, 29.08], [-10.32, 1.08, 28.5], [-10.26, 4.02, 27.7], [-12.65, 2.58, 27.83], [-7.0, 4.31, 28.06], [-7.13, 1.68, 28.25], [-10.12, 5.73, 27.05], [-11.6, 0.65, 26.11], [-8.03, 2.98, 26.1], [-8.5, 0.41, 26.19], [-15.23, 2.5, 44.4], [-16.15, 0.13, 43.93], [-4.11, 2.43, 43.57], [-13.97, 2.93, 43.12], [-1.33, 4.54, 42.28], [-1.14, 1.46, 42.18], [-3.68, 0.32, 42.05], [-14.28, 1.84, 41.64], [-14.18, 4.76, 42.65], [-1.46, 3.01, 41.24], [-3.11, 2.86, 40.42], [-15.79, 0.12, 40.23], [-0.13, 3.13, 39.95], [-12.97, 0.01, 39.63], [-13.63, 2.96, 39.28], [-1.75, 0.12, 39.04], [-3.45, 0.08, 38.34], [-15.21, 1.58, 37.61], [-15.22, 4.39, 37.62], [-1.26, 2.96, 37.43], [-3.64, 4.36, 37.25], [-3.66, 1.55, 37.25], [-15.41, 0.11, 36.52], [-0.76, 0.13, 35.77], [-13.4, 2.97, 35.54], [-14.05, 0.09, 35.26], [-2.46, 2.95, 34.92], [-3.12, 0.09, 34.65], [-15.75, 2.96, 34.43], [-1.1, 2.96, 33.66], [-4.69, 4.45, 32.93], [-4.7, 1.52, 32.95], [-15.25, 0.09, 32.75], [-1.29, 1.49, 32.58], [-1.31, 4.42, 32.57], [-13.06, 2.98, 31.85], [-14.83, 3.05, 31.3], [-2.86, 0.09, 30.87], [-3.51, 3.02, 30.58], [-0.02, 0.23, 30.08], [-0.72, 2.93, 30.01], [-13.33, 0.31, 29.63], [-14.97, 5.75, 28.84], [-2.6, 1.24, 28.4], [-2.48, 4.19, 27.85], [-4.77, 2.82, 28.23], [-15.13, 4.01, 28.2], [-15.03, 1.25, 27.5], [-2.84, 0.05, 27.02], [-4.59, 0.55, 26.4], [-0.37, 2.96, 26.32], [-1.37, 0.61, 26.01]], "relaxed_positions_A": [[-13.07, 2.17, 6.8], [-11.44, 0.71, 6.8], [-11.44, 3.59, 7.78], [-13.07, 5.29, 7.93], [-13.07, 1.56, 9.25], [-11.44, 2.86, 9.69], [-13.07, 4.16, 10.16], [-13.07, 0.4, 11.44], [-11.44, 2.09, 11.55], [-11.44, 4.96, 12.65], [-13.07, 3.28, 12.76], [-13.07, 1.31, 14.05], [-11.44, 0.0, 14.52], [-13.07, 4.44, 15.0], [-13.07, 2.47, 16.28], [-11.44, 0.79, 16.39], [-11.44, 3.66, 17.49], [-13.07, 5.35, 17.6], [-13.07, 1.57, 18.89], [-11.44, 2.87, 19.36], [-13.07, 4.17, 19.8], [-13.05, 0.4, 21.04], [-11.44, 2.1, 21.23], [-11.45, 4.96, 22.28], [-13.08, 3.27, 22.47], [-13.12, 1.29, 23.62], [-11.51, 0.03, 24.13], [-13.18, 4.53, 24.59], [-9.8, 2.17, 6.8], [-8.17, 0.71, 6.8], [-8.17, 3.59, 7.78], [-9.8, 5.29, 7.93], [-9.8, 1.56, 9.25], [-8.17, 2.86, 9.69], [-9.8, 4.16, 10.16], [-9.8, 0.4, 11.44], [-8.17, 2.09, 11.55], [-8.17, 4.96, 12.65], [-9.8, 3.28, 12.76], [-9.8, 1.31, 14.05], [-8.17, 0.0, 14.52], [-9.8, 4.44, 15.0], [-9.8, 2.47, 16.28], [-8.17, 0.79, 16.39], [-8.17, 3.66, 17.49], [-9.8, 5.35, 17.6], [-9.8, 1.57, 18.89], [-8.17, 2.87, 19.36], [-9.8, 4.18, 19.83], [-9.8, 0.41, 21.11], [-8.15, 2.09, 21.25], [-8.17, 4.95, 22.32], [-9.83, 3.27, 22.48], [-9.81, 1.28, 23.67], [-8.2, 0.04, 24.15], [-9.89, 4.53, 24.7], [-6.54, 2.17, 6.8], [-4.9, 0.71, 6.8], [-4.9, 3.59, 7.78], [-6.54, 5.29, 7.93], [-6.54, 1.56, 9.25], [-4.9, 2.86, 9.69], [-6.54, 4.16, 10.16], [-6.54, 0.4, 11.44], [-4.9, 2.09, 11.55], [-4.9, 4.96, 12.65], [-6.54, 3.28, 12.76], [-6.54, 1.31, 14.05], [-4.9, 0.0, 14.52], [-6.54, 4.44, 15.0], [-6.54, 2.47, 16.28], [-4.9, 0.79, 16.39], [-4.9, 3.66, 17.49], [-6.54, 5.35, 17.6], [-6.54, 1.57, 18.89], [-4.9, 2.87, 19.36], [-6.53, 4.19, 19.83], [-6.53, 0.39, 21.11], [-4.91, 2.11, 21.25], [-4.89, 4.99, 22.45], [-6.51, 3.28, 22.52], [-6.58, 1.36, 23.94], [-4.9, 0.05, 24.34], [-6.56, 4.52, 24.64], [-3.27, 2.17, 6.8], [-1.63, 0.71, 6.8], [-1.63, 3.59, 7.78], [-3.27, 5.29, 7.93], [-3.27, 1.56, 9.25], [-1.63, 2.86, 9.69], [-3.27, 4.16, 10.16], [-3.27, 0.4, 11.44], [-1.63, 2.09, 11.55], [-1.63, 4.96, 12.65], [-3.27, 3.28, 12.76], [-3.27, 1.31, 14.05], [-1.63, 0.0, 14.52], [-3.27, 4.44, 15.0], [-3.27, 2.47, 16.28], [-1.63, 0.79, 16.39], [-1.63, 3.66, 17.49], [-3.27, 5.35, 17.6], [-3.27, 1.57, 18.89], [-1.63, 2.87, 19.36], [-3.28, 4.18, 19.83], [-3.31, 0.41, 21.13], [-1.65, 2.09, 21.24], [-1.64, 4.97, 22.24], [-3.28, 3.28, 22.54], [-3.27, 1.29, 23.68], [-1.6, 0.09, 24.05], [-3.13, 4.63, 24.86], [-16.34, 2.17, 6.8], [-14.71, 0.71, 6.8], [-14.71, 3.59, 7.78], [-16.34, 5.29, 7.93], [-0.0, 1.56, 9.25], [-14.71, 2.86, 9.69], [-16.34, 4.16, 10.16], [0.0, 0.4, 11.44], [-14.71, 2.09, 11.55], [-14.71, 4.96, 12.65], [0.0, 3.28, 12.76], [0.0, 1.31, 14.05], [-14.71, 0.0, 14.52], [0.0, 4.44, 15.0], [0.0, 2.47, 16.28], [-14.71, 0.79, 16.39], [-14.71, 3.66, 17.49], [0.0, 5.35, 17.6], [0.0, 1.57, 18.89], [-14.71, 2.87, 19.36], [-0.01, 4.17, 19.81], [-0.01, 0.41, 21.01], [-14.71, 2.08, 21.22], [-14.71, 4.97, 22.14], [-16.33, 3.29, 22.36], [-16.26, 1.36, 23.73], [-14.69, 0.01, 23.98], [-16.28, 4.53, 24.43], [-7.04, 2.5, 44.37], [-7.96, 0.13, 43.9], [-12.25, 2.43, 43.54], [-5.78, 2.93, 43.09], [-9.48, 4.54, 42.25], [-9.29, 1.46, 42.15], [-11.82, 0.32, 42.02], [-6.08, 1.84, 41.61], [-5.98, 4.76, 42.62], [-9.6, 3.01, 41.21], [-11.26, 2.86, 40.39], [-7.6, 0.12, 40.2], [-8.28, 3.12, 39.92], [-4.78, 0.01, 39.6], [-5.44, 2.96, 39.25], [-9.89, 0.11, 39.01], [-11.6, 0.08, 38.31], [-7.02, 1.58, 37.57], [-7.02, 4.39, 37.59], [-9.41, 2.96, 37.4], [-11.79, 4.36, 37.22], [-11.81, 1.55, 37.21], [-7.22, 0.1, 36.49], [-8.91, 0.13, 35.74], [-5.2, 2.97, 35.51], [-5.86, 0.09, 35.23], [-10.61, 2.95, 34.89], [-11.26, 0.09, 34.62], [-7.56, 2.96, 34.4], [-9.25, 2.96, 33.63], [-12.83, 4.45, 32.9], [-12.84, 1.52, 32.92], [-7.05, 0.08, 32.72], [-9.43, 1.48, 32.55], [-9.45, 4.42, 32.54], [-4.87, 2.98, 31.82], [-6.56, 2.99, 31.11], [-11.02, 0.08, 30.86], [-11.74, 3.03, 30.46], [-8.25, 5.71, 30.28], [-8.86, 2.94, 29.91], [-5.23, 0.17, 29.91], [-6.87, 0.08, 29.05], [-10.31, 1.1, 28.48], [-10.25, 4.03, 27.72], [-12.63, 2.58, 27.84], [-6.96, 4.31, 28.03], [-7.12, 1.69, 28.22], [-10.12, 5.74, 27.04], [-11.61, 0.66, 26.1], [-8.05, 2.99, 26.11], [-8.48, 0.41, 26.2], [-15.21, 2.5, 44.37], [-16.13, 0.13, 43.9], [-4.08, 2.43, 43.54], [-13.95, 2.93, 43.09], [-1.31, 4.54, 42.25], [-1.12, 1.46, 42.15], [-3.65, 0.32, 42.02], [-14.25, 1.84, 41.61], [-14.15, 4.76, 42.62], [-1.43, 3.01, 41.21], [-3.09, 2.86, 40.39], [-15.77, 0.12, 40.2], [-0.11, 3.12, 39.92], [-12.95, 0.01, 39.6], [-13.61, 2.96, 39.25], [-1.72, 0.11, 39.01], [-3.43, 0.08, 38.31], [-15.19, 1.58, 37.57], [-15.19, 4.39, 37.59], [-1.24, 2.96, 37.4], [-3.62, 4.36, 37.22], [-3.64, 1.55, 37.21], [-15.39, 0.1, 36.49], [-0.74, 0.13, 35.74], [-13.37, 2.97, 35.51], [-14.03, 0.09, 35.23], [-2.44, 2.95, 34.89], [-3.09, 0.09, 34.62], [-15.73, 2.96, 34.4], [-1.08, 2.96, 33.63], [-4.66, 4.45, 32.9], [-4.67, 1.52, 32.92], [-15.22, 0.08, 32.72], [-1.26, 1.48, 32.55], [-1.28, 4.42, 32.54], [-13.04, 2.98, 31.82], [-14.8, 3.05, 31.27], [-2.85, 0.09, 30.84], [-3.48, 3.02, 30.55], [-0.03, 0.23, 30.01], [-0.72, 2.93, 30.0], [-13.35, 0.32, 29.63], [-14.97, 5.73, 28.8], [-2.59, 1.23, 28.37], [-2.45, 4.18, 27.85], [-4.75, 2.81, 28.2], [-15.1, 3.98, 28.19], [-15.0, 1.2, 27.42], [-2.84, 0.03, 27.0], [-4.6, 0.53, 26.41], [-0.34, 2.95, 26.31], [-1.35, 0.6, 26.01]], "largest_force_eV_per_A": 0.077}, "run_times": ["structure search with the learned potential PET-MAD and D3 (244 atoms): 808 s on 16 vCPUs (AMD EPYC).", "r²SCAN+rVV10 potentials and edges of a bulk crystal in our DFT code, 2 runs (13 to 14 atoms): 6 to 17 s each on 16 vCPUs (AMD EPYC, Intel Xeon).", "HSE06 band edges of a bulk crystal in our DFT code, 2 runs (13 to 14 atoms): 11 to 13 s each on 16 vCPUs (AMD EPYC).", "r²SCAN+rVV10 relaxation of a slab in our DFT code, 7 runs (104 to 244 atoms): 109 to 2,401 s each on 16 vCPUs (AMD EPYC, Intel Xeon).", "r²SCAN+rVV10 single point of a slab in our DFT code, 7 runs (104 to 244 atoms): 51 to 740 s each on 16 vCPUs (AMD EPYC, Intel Xeon)."]}